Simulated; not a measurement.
{"reaction": "Hf(CH3O)2Cl2 + CH3OH → Hf(CH3O)3Cl + HCl", "what": "Protolysis in the gas: the CH3O of CH3OH takes the place of Cl on Hf, and that leaves with its H.", "about": "One reaction of two uncharged molecules in the gas. The first is a precursor for atomic layer or chemical vapour deposition, a fragment of one or the product of its earlier exchanges, and the other a co-reactant, etchant, by-product or radical that it may meet. Such reactions run where doses overlap, and are only analogues of those on a surface. The reaction was listed by rule, so the same pair may react faster in another way, and its molecules may never have been made. Each is taken as a monomer, though some, such as BH3 and many of Al's, dimerise. Formulas show which atoms are joined, and no multiple bonds.", "method": {"program": "PySCF 2.15.1, in Gaussian basis sets with density fitting. Elements beyond Kr have scalar-relativistic core potentials, and lighter ones no relativity.", "search": "The learned potential OrbMol-v2 searched each molecule's shapes, conformers and spins. It sought the path from random guesses with the bonds half made, and by drawing the free molecules together, and followed each saddle down on both sides. Isomers of one complex are taken to interconvert freely.", "structures": "The lowest few forms of each molecule and the lowest path's saddles were relaxed in ωB97X-D3(BJ), in def2-TZVP with def2-SVP on C and H. So were that path's intermediates, and the reactants' complex and the deepest one where the potential binds them by over 34 kJ/mol, in one whole spin. That functional also gave the harmonic vibrations (by finite differences), the dipoles, the Mayer bond orders and the Hirshfeld charges, whose free atoms are spherical, spin-restricted Hartree–Fock ones.", "energies": "Single points on those structures in def2-TZVPD, with no counterpoise correction. ωB97M-V is the main method, and each molecule has the spin that is lowest in it. Open shells are unrestricted, and so is a singlet saddle, pair's complex or molecule with a partly filled d shell, where ωB97X-D3(BJ) finds that lower. Those states were tested for stability only in that functional, from which the others start. The d⁰ molecules of Cr, Ru and Os were tested too, unless a doubt says otherwise, but are taken as open shells only where all four functionals prefer that by 8 kJ/mol or more, since exact exchange favours it. Other singlet molecules are restricted and untested. r²SCAN has no exact exchange, and usually puts barriers too low. Spin–orbit coupling is left out, but for the levels of free O, OH and halogen atoms, which are from separate first-order PBE0 runs in our DFT code.", "CCSD(T)": "On restricted Hartree–Fock orbitals with a frozen core, in def2-TZVPP, plus MP2's change on going to def2-QZVPP. It isn't extrapolated to a complete basis. Transition metals' outer s and p shells, and the d shells of Ga to Br and In to I, are correlated in these valence bases with no counterpoise correction, which overbinds their saddles and complexes (by up to 26 kJ/mol, or 39%, in a few tests in MP2).", "thermal_terms": "Ideal gases at 1 bar, of rigid rotors with unscaled harmonic vibrations, each in one conformer. The entropy of modes under about 100 cm⁻¹ is damped by Grimme's formula. All the methods share these terms.", "rates": "Transition-state theory from the free reactants over each saddle, with Eckart's tunnelling. That is in series with their meeting, as hard spheres 5 Å across, and with the products' parting, by detailed balance with such a meeting (or for a single product, with its falling apart at kT/h). They're forward rates, in the limit of high pressure, with any complex in a steady state. An error of 10 kJ/mol changes one eightfold at 300 °C. The shared entropies' error can be tenfold too, and isn't in the spread."}, "known_errors": ["Against measurements on small molecules, ωB97M-V missed three of our five marks. Its reaction enthalpies are off by 7 kJ/mol on average (8%) in 27 cases with no transition metal, which passed, and by 20 (24%) in 14 with one, which missed. Its 16 rates of abstraction are off threefold on average, which passed. Its 12 other rates are off twentyfold, and their changes between like cases by 106%, which missed. The worst are its only two of transition metals: Ti(NMe2)4 with NH3 is ten million times too slow, for no known reason, and Fe(CO)4 with H2, which changes spin, 20,000 times too fast. Its 20 activation energies are off by 7 kJ/mol (42%), which missed. In that order CCSD(T), which lacks that Ti case, is off by 6%, 16%, elevenfold, eightfold and 21%. Four more cases have no calculated rate. Nearly all the rates are of silanes and germanes, and none is of Mo, W, Ru, Rh or Ir, nor of an exchange between centres, a silylation, an addition to an oxo or a transfer of O.", "In 47 random cases with a rate, most of them small, a separate search from other random starts gave one over ten times higher in 1 (2%), by 300,000 times, and over ten times lower in 2.", "DFT refines only the potential's lowest saddle for a stage, unless that fails. "], "molecules": {"Hf(CH3O)2Cl2": {"spin": "singlet", "reacting_bonds": ["Hf–Cl 2.36 Å, order 1.03"], "charges_e": ["Hf +0.77"], "dipole_D": 4.16, "symmetry_number": 2}, "CH3OH": {"spin": "singlet", "reacting_bonds": ["H–O 0.96 Å, order 0.98"], "dipole_D": 1.78, "symmetry_number": 1}, "Hf(CH3O)3Cl": {"spin": "singlet", "reacting_bonds": ["Hf–O 1.91 Å, order 1.04"], "charges_e": ["Hf +0.82"], "dipole_D": 3.66, "symmetry_number": 3}, "HCl": {"spin": "singlet", "reacting_bonds": ["H–Cl 1.28 Å, order 0.99"], "dipole_D": 1.26, "symmetry_number": 1}}, "reaction_enthalpy_at_298_K_kJ_mol": {"ωB97M-V": 23.3, "PW6B95-D3(BJ)": 24.8, "PBE0-D3(BJ)": 27.9, "r²SCAN-D4": 25.4, "CCSD(T)": 20.5, "range": "7.4 kJ/mol, 30% of their mean size", "signs": "agree"}, "of_which_zero_point_kJ_mol": -12.0, "reaction_entropy_at_298_K_J_mol_K": -12.1, "ωB97M-V_reaction_free_energy_at_1_bar_kJ_mol": {"100 °C": 28.5, "200 °C": 30.7, "300 °C": 32.9, "400 °C": 35.1}, "paths": [{"whole_spin": "singlet", "tries": 184, "path": "The lowest found. A lower one may exist.", "stages": [{"imaginary_mode_cm-1": "37i", "enthalpy_over_the_free_reactants_at_298_K_kJ_mol": {"ωB97M-V": 8.6, "PW6B95-D3(BJ)": 12.2, "PBE0-D3(BJ)": 9.8, "r²SCAN-D4": 3.2, "CCSD(T)": 6.8, "range": "9.0 kJ/mol, 111% of their mean size", "signs": "agree"}, "of_which_zero_point_kJ_mol": -6.9, "entropy_at_298_K_J_mol_K": -162.7, "parting": ["Hf–Cl 3.05 Å, order 0.22", "H–O 1.61 Å, order 0.11"], "forming": ["Hf–O 2.00 Å, order 0.81", "H–Cl 1.34 Å, order 0.82"], "charge_on_the_first_reactants_atoms_e": 0.04, "structure_Å": "Hf 0.00 0.00 0.00; C 3.23 0.52 -0.02; H 3.43 0.60 -1.10; H 3.51 1.48 0.46; H 3.87 -0.27 0.40; O 1.88 0.24 0.20; C -1.47 2.79 -0.89; H -1.04 3.67 -0.38; H -1.22 2.84 -1.97; H -2.57 2.83 -0.79; O -0.97 1.61 -0.33; Cl 0.74 0.40 -2.93; Cl -0.80 -0.85 2.07; C -1.10 -2.78 -1.22; H -1.43 -3.04 -0.20; H -1.98 -2.78 -1.89; H -0.38 -3.54 -1.58; O -0.49 -1.50 -1.23; H 0.13 -0.71 -2.49"}], "lowest_complexes_found": [{"what": "the reactants' complex", "enthalpy_over_the_free_reactants_at_298_K_kJ_mol": {"ωB97M-V": -71.7, "PW6B95-D3(BJ)": -64.8, "PBE0-D3(BJ)": -64.8, "r²SCAN-D4": -70.1, "range": "6.9 kJ/mol, 10% of their mean size", "signs": "agree"}, "entropy_at_298_K_J_mol_K": -154.7, "parting": ["Hf–Cl 2.42 Å, order 0.88", "H–O 0.97 Å, order 0.93"], "forming": ["Hf–O 2.32 Å, order 0.31", "H–Cl 2.62 Å, order 0.03"], "charge_on_the_first_reactants_atoms_e": -0.22}]}], "rates": {"°C": [100, 200, 300, 400], "log10_rate_constant_cm3_per_molecule_and_s": {"ωB97M-V": [-16.2, -15.9, -15.6, -15.4], "PW6B95-D3(BJ)": [-16.7, -16.3, -15.9, -15.7], "PBE0-D3(BJ)": [-16.4, -16.0, -15.7, -15.5], "r²SCAN-D4": [-15.5, -15.3, -15.1, -15.0], "CCSD(T)": [-16.0, -15.7, -15.5, -15.3], "range": [1.2, 1.0, 0.8, 0.7]}, "ωB97M-V_log10_chance_per_collision": [-6.8, -6.5, -6.3, -6.2], "ωB97M-V_limited_at_300_°C_by": "a saddle", "ωB97M-V_tunnelling_factor_at_the_highest_saddle": [1.0, 1.0, 1.0, 1.0]}, "run_times": ["search over shapes, conformers and spins, with the learned potential OrbMol-v2, 4 runs (2 to 17 atoms): 10 to 63 s each on 4 vCPUs (AMD EPYC).", "ωB97X-D3(BJ) relaxations and vibrations, and single points in four functionals, in PySCF, 2 runs (13 to 17 atoms): 410 to 787 s each on 8 vCPUs (AMD EPYC).", "ωB97X-D3(BJ) relaxations and vibrations, and single points in four functionals, in PySCF, 2 runs (2 to 6 atoms): 8 to 31 s each on 4 vCPUs (AMD EPYC).", "search for a reaction's path, with the learned potential OrbMol-v2, 2 runs (19 atoms): 671 to 677 s each on 16 vCPUs (AMD EPYC).", "ωB97X-D3(BJ) saddle search and vibrations, and single points in four functionals, in PySCF (19 atoms): 3,332 s on 16 vCPUs (Intel Xeon).", "ωB97X-D3(BJ) relaxation of a complex, its vibrations, and single points in four functionals, in PySCF (19 atoms): 1,240 s on 16 vCPUs (AMD EPYC).", "CCSD(T) in a triple-zeta basis, and MP2 in that and a quadruple-zeta one, in PySCF, 2 runs (17 to 19 atoms): 2,872 to 6,596 s each on 32 vCPUs (AMD EPYC).", "CCSD(T) in a triple-zeta basis, and MP2 in that and a quadruple-zeta one, in PySCF (13 atoms): 3,967 s on 16 vCPUs (AMD EPYC).", "CCSD(T) in a triple-zeta basis, and MP2 in that and a quadruple-zeta one, in PySCF, 2 runs (2 to 6 atoms): 4 to 21 s each on 4 vCPUs (AMD EPYC)."]}